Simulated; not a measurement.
{"formula": "Ba4IrGa", "space_group": "C2/c", "property": "plasma frequency and Fermi velocity", "method": {"name": "r²SCAN", "program": "The DFT code and BoltzTraP2 26.3.1", "known_error": "In our tests on 28 metals, its plasma frequencies missed the measured ones by 13% in the median and were mostly too high, most of all in the magnets Fe and FeSn, at 1.7 and 2.6 times the measured."}, "notes": ["BoltzTraP2 interpolated the bands from 2741 irreducible k-points. The sums over the Fermi surface are at 300 K, without spin–orbit coupling. The plasma frequency is Drude's, unscreened. All electrons are taken to have one mean free path λ, which isn't calculated. Correlations that make electrons heavier are left out.", "These are the figures of the magnetic order that is given, and can change much with that order."], "caution": "The crystal's structure or ground state is in some doubt; see the notes after the results.", "structure": {"cell": {"a": 9.206, "b": 14.404, "c": 7.438, "beta": 104.81}, "sites": [["Ba", "8f", 0.1062, 0.1602, 0.0245], ["Ba", "8f", 0.209, 0.4291, 0.4397], ["Ir", "4e", 0, 1.0029, 0.25], ["Ga", "4e", 0, 0.6393, 0.25]], "relaxed_in": "r²SCAN", "starting_structure": "a guess, made by putting other elements into a known structure and scaling its cell"}, "values": {"plasma_frequency_eV": 1.08, "rms_fermi_velocity_1e5_m_per_s": 2.28, "resistivity_times_mean_free_path_1e-16_ohm_m2": 105, "lowest_plasma_frequency_eV": 0.98, "highest_plasma_frequency_eV": 1.22, "resistivity_times_mean_free_path_along_best_axis_1e-16_ohm_m2": 85.8, "resistivity_times_mean_free_path_along_worst_axis_1e-16_ohm_m2": 126, "spin_polarisation_of_current_percent": -74}, "ground_state": {"method": "r²SCAN", "program": "dft", "energy_above_hull_meV_per_atom": 91, "magnetic_order": "ferrimagnetic", "kind_of_order_is_decided_in_this_method": false}, "notes_on_the_results": {"notes": ["The plasma frequency is 1.22 eV normal to the ab plane, 1.01 along b and 0.98 along a, with a root mean square of 1.08.", "The resistivity times λ is 85.8 × 10⁻¹⁶ Ω m² at 4° from the normal to the ab plane, 112 along b and 126 at 4° from a, with a harmonic mean of 105.", "The mean plasma frequency is 0.39 eV for the majority spin and 1.00 eV for the minority spin, which add in squares. In these sums the two spins have 0.05 and 0.28 states per eV and atom, with root-mean-square velocities of 2.06 and 2.32 × 10⁵ m/s. With one relaxation time, the current's spin polarisation is 74%, in favour of the minority spin.", "The remaining notes are on the crystal's structure and ground state.", "The crystal's relaxation moved far from the starting structure.", "The magnetic order is undecided, since the lowest states are too close to rank with confidence. DFT often gives a metal weak moments that the real one lacks, so this one's may not be real."]}, "run_times": {"this_property": ["r²SCAN single point with band energies, 13 runs (12 atoms, 192 k-points, spin-polarised): from 51 s (bands at 52 k-points) to 2.5 min (bands at 686 k-points) on 16 vCPUs (AMD EPYC), summing to 24 min.", "BoltzTraP2, band interpolation and Boltzmann transport, 5 runs (12 atoms, 16 bands): from 3 s (52 irreducible k-points) to 57 s (2,741 irreducible k-points) on 4 vCPUs (AMD EPYC), summing to 79 s.", "Together these used 6.6 vCPU-hours."]}}